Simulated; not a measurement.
{"formula": "YAsOSe2", "space_group": "P4/nmm", "property": "lattice thermal conductivity", "of": {"temperature_K": 300}, "method": {"name": "harmonic phonons by finite displacements in r²SCAN+rVV10", "program": "Our DFT code for the forces and phonopy 4.13 for the interpolation, with our own scripts for the force constants and sums", "known_error": "In our tests of r²SCAN, 11 of 136 crystals with a measured structure had an imaginary mode, and in 7 crystals whose lowest mode was at 20i to 73i cm⁻¹, VASP's lay within 9 cm⁻¹ of it."}, "caution": "The crystal's structure or ground state is in some doubt; see the notes after the results.", "values": {"conductivity_W_per_m_K": null}, "structure": {"origin_choice": 2, "cell": {"a": 3.821, "c": 13.956}, "sites": [["Y", "2c", 0.25, 0.25, 0.0819], ["As", "2c", 0.25, 0.25, 0.6376], ["O", "2a", 0.75, 0.25, 0], ["Se", "2c", 0.25, 0.25, 0.3936], ["Se", "2c", 0.25, 0.25, 0.8069]], "relaxed_in": "r²SCAN+rVV10", "starting_structure": "a guess, made by putting other elements into a structure that a learned potential had relaxed, and scaling its cell"}, "ground_state": {"method": "r²SCAN+rVV10", "program": "our DFT code", "energy_above_hull_meV_per_atom": 40, "magnetic_order": "none"}, "notes_on_the_results": {"notes": ["No conductivity was calculated, since the Boltzmann equation needs every phonon to be real.", "There are imaginary modes at 4 of the 6 wavevectors that were calculated. The lowest calculated mode is 196i cm⁻¹ at Γ. It has 52% of its kinetic energy on Se and 48% on As, and moves the atoms mostly perpendicular to c. So the crystal would distort at 0 K, unless zero-point motion prevents it. Heat can make such a structure stable, which harmonic phonons can't show.", "The remaining notes are on the crystal's structure and ground state.", "In r²SCAN+rVV10, a gap as narrow as this crystal's is often half the real one, or less."]}, "run_times": {"this_property": ["Our DFT code, r²SCAN+rVV10 single point (10 atoms, 256 k-points): 17 s on 4 vCPUs (AMD EPYC).", "Our DFT code, r²SCAN+rVV10 single point, 33 runs: from 9 s (10 atoms, 256 k-points) to 1.7 min (20 atoms, 128 k-points) on 16 vCPUs, summing to 17 min.", "phonopy, phonon spectrum and thermal properties from given force constants (10 atoms): 1 s on 4 vCPUs (Intel Xeon).", "phonopy, phonon density of states from given force constants (10 atoms): 1 s on 4 vCPUs (Intel Xeon).", "Together these used 4.5 vCPU-hours."]}}